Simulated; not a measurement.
{"property": "structure and energy of a dislocation's core", "host": "Si", "host_structure": "diamond-cubic", "dislocation": "perfect screw dislocation", "burgers_vector": "1/2⟨110⟩, 3.85 Å long", "line": "⟨110⟩", "series": "The perfect screw dislocation by host and by form, and the dislocations of Si.", "cell": "A periodic cell of 576 atoms, 15.4 Å long along the line, has two straight dislocations of opposite sign. Each lies 19 Å from the nearest other, and the cell was strained to cancel its mean stress, except along the line. They were begun undissociated, and the cell is too small for widely split partials.", "method": "Plane-wave PAW DFT, at 0 K, with no vibrations or spin–orbit coupling. Every run has a cutoff of 330 eV (the middle of its fade, and below the program's default for many elements) and Gaussian smearing of 0.01 eV. r²SCAN relaxed the structures, at its own lattice. The values in HSE06 and a dielectric-dependent r²SCAN hybrid (8.5% exact exchange, which is 1/ε∞ in r²SCAN) are single points on those. Each supercell's energy follows the DFT code's search for lower electronic states, magnetic ones included. Forces are under 0.005 eV/Å on a 1×1×1 k-mesh that is shifted by a quarter step. The final energies and bands are on Γ-centred meshes, of 1×1×4 in r²SCAN, and 1×1×2 in HSE06 and the dielectric-dependent r²SCAN hybrid.", "search": "Classical potentials, fitted to other crystals of this sort or to this one, relaxed 7580 starts from elasticity, some after heating. DFT relaxed 2 of their low or well-known forms. It also relaxed 4 from further searches in this crystal or its relatives, by DFT or with a potential's help. The learned potential PET-MAD then relaxed 320 random leaps from the lowest, and DFT relaxed 2 of its other forms. Only neutral cells of this period were tried.", "definition": "Energies are for each Å of one dislocation, as the mean of the two. The excess is over the same atoms in the perfect crystal, and depends on this cell. The core's energy is that less the array's anisotropic elastic energy, such that a lone dipole of width d along x has 2 E_core + 2 K ln(d/b). So it depends on the choice of b as the core's radius. The excess volume is the cell's over the crystal's for the same atoms, at the crystal's length along the line. Forms are compared by the core's energy, with r²SCAN's elastic energies in every method.", "known_errors": "This kind of calculation missed its check against measurements. Only 4 of 11 HSE06 level depths were within a factor of 1.5 (median error 61%), and those of partials in CdTe, ZnSe and GaN, which charge each other in these cells, were 680–850% too deep. r²SCAN matched 9 of 11 imaged forms, no better than guessing, missing AlN's edge and GaN's mixed core. Two spacings in CdTe were 1% and 11% too wide. Energies and bond lengths are unchecked. For the lowest forms of 12 partials and Lomer dislocations, a cell with 1.8 times the atoms changed the core's energy by 0.005 eV/Å (2%) on average, and the array's HSE06 gap by 0.05 eV (5%). Split and metallic cores can change several times as much. In 19 random cases, twice as many leaps from another seed found a lower form twice, by up to 0.015 eV/Å (4%), and once missed the first search's, by 0.07 eV/Å (12%). In 58 tests of r²SCAN, PBEsol and RPBE on small cells, these settings gave forces within 0.5% of those at 600 eV with the default cores.", "doubts": ["Some of these results are doubtful; see the notes after them."], "excess_energy_eV_per_ang": {"r²SCAN": 0.927, "HSE06": 0.932, "dielectric-dependent r²SCAN hybrid": 0.952}, "agreement": "They span 0.025 eV/Å, or 3% of their mean size.", "in_r²SCAN": {"core_energy_eV_per_ang": 0.418, "elastic_energy_eV_per_ang": 0.509, "prefactor_K_eV_per_ang": 0.483, "excess_volume_ang3_per_ang": 1.7, "crystal": {"lattice_ang": {"a": 5.444}, "stiffness_GPa": {"C11": 167, "C12": 61, "C44": 81}}}, "Kohn_Sham_levels": {"about": "In eV above the perfect crystal's valence edge, as the potential at the atoms farthest from the cores places it, and at the mesh's k-points. Each lowest_empty_level includes any fall that r²SCAN finds on a mesh with 3×3 points across the line, which catches valleys away from Γ. They include the shifts from the array's strain. Where has_gap is false, bands overlap or are partly filled. bands has up to four filled and four empty ones that reach into the gap (in a magnetic cell each is one spin's), each as its lowest and highest level, its filling, and at its end nearest mid-gap its shares within 2.3 bonds of each core (where an even spread gives 0.11).", "r²SCAN": {"crystal's_gap": 0.77, "highest_filled_level": 0.21, "lowest_empty_level": 0.56, "has_gap": true}, "HSE06": {"crystal's_gap": 1.15, "highest_filled_level": 0.22, "lowest_empty_level": 0.94, "has_gap": true, "bands": [[-0.12, 0.06, 1.0, 0.08, 0.08], [0.01, 0.07, 1.0, 0.1, 0.1], [0.01, 0.22, 1.0, 0.1, 0.1], [0.97, 1.04, 0.0, 0.13, 0.13], [1.0, 1.04, 0.0, 0.17, 0.17], [1.05, 1.08, 0.0, 0.16, 0.16], [1.08, 1.11, 0.0, 0.15, 0.15]]}, "dielectric-dependent r²SCAN hybrid": {"crystal's_gap": 1.14, "highest_filled_level": 0.22, "lowest_empty_level": 0.93, "has_gap": true}}, "structure_in_r²SCAN": {"about": "z is along the line, and y normal to {111}. The atoms nearest to a core are given as element, x, y and z in Å from its middle, and Löwdin charge in e (less the cell's mean). Atoms count as bonded within 1.2 times the crystal's bond.", "cell_ang": [[20.34, -18.86, 1.92], [19.84, 18.86, -1.92], [0.0, 0.0, 15.4]], "one of the two cores": {"period_ang": 7.7, "in_15.40_ang_of_line": {"rings_of_3_4_5_or_7_atoms": {"5": 8, "7": 16}, "atoms_without_their_four_usual_neighbours": {}}, "shortest_and_longest_bonds_ang": {"Si–Si": [2.29, 2.52]}, "least_and_greatest_bond_angle_deg": [92, 126], "least_and_greatest_Voronoi_volume_percent_over_the_crystal's": [-3.7, 5.0], "atoms": ["Si -0.80 0.54 0.29 0.00", "Si -0.80 0.54 7.99 0.00", "Si -0.78 0.57 10.51 0.00", "Si -0.78 0.57 2.81 0.00", "Si 0.80 -0.54 4.14 0.00", "Si 0.80 -0.54 11.84 0.00", "Si 0.78 -0.57 6.66 0.00", "Si 0.78 -0.57 14.36 0.00", "Si 2.81 0.33 15.26 -0.02", "Si -2.81 -0.33 3.71 -0.02", "Si 2.81 0.33 7.56 -0.02", "Si -2.81 -0.33 11.41 -0.02", "Si -0.67 2.76 14.78 -0.02", "Si -0.67 2.76 7.08 -0.02", "Si 0.67 -2.76 10.93 -0.02", "Si 0.67 -2.77 3.23 -0.02", "Si -2.92 -0.36 0.01 0.00", "Si -2.92 -0.36 7.71 0.00", "Si 2.92 0.36 3.86 0.00", "Si 2.92 0.36 11.56 0.00", "Si -0.68 2.87 10.78 0.00", "Si -0.68 2.87 3.08 0.00", "Si 0.68 -2.88 6.93 0.00", "Si 0.68 -2.88 14.63 0.00", "Si 2.73 2.65 8.21 0.00", "Si 2.73 2.65 0.51 0.00", "Si -2.73 -2.66 12.06 0.00", "Si -2.73 -2.66 4.36 0.00", "Si 1.54 3.49 6.43 0.00", "Si -1.54 -3.49 10.28 0.00", "Si -1.54 -3.49 2.58 0.00", "Si 1.54 3.49 14.13 0.00", "Si 2.72 2.69 4.39 0.00", "Si 2.72 2.69 12.09 0.00", "Si -2.72 -2.69 8.24 0.00", "Si -2.72 -2.69 0.54 0.00", "Si 1.57 3.49 10.26 0.00", "Si 1.57 3.49 2.56 0.00", "Si -1.57 -3.49 6.41 0.00", "Si -1.57 -3.49 14.11 0.00"]}}, "notes_on_the_results": {"doubts": ["The lowest form here is split into two 30° partials, side by side, and in r²SCAN is 0.077 eV/Å (18%) below the glide-set core. "]}, "run_times": ["r²SCAN relaxations of a clean dipole's atoms and cell, in the DFT code, 6 runs (576 atoms): 941 to 3,915 s each on 16 vCPUs (AMD EPYC, Intel Xeon).", "r²SCAN band edges of a clean dipole, in the DFT code, 2 runs (576 atoms): 161 to 353 s each on 16 vCPUs (AMD EPYC).", "r²SCAN band edges of a clean dipole, in the DFT code (576 atoms): 39 s on one H100.", "r²SCAN single point of a clean dipole, with a search for lower electronic states, in the DFT code (576 atoms): 25 s on one H100.", "HSE06 single point of a clean dipole, with a search for lower electronic states, in the DFT code (576 atoms): 51 s on one H100.", "dielectric-dependent r²SCAN hybrid single point of a clean dipole, with a search for lower electronic states, in the DFT code (576 atoms): 60 s on one H100.", "a search for other forms of the cores, with the learned potential PET-MAD, 2 runs (576 atoms): 728 to 1,275 s each on 16 vCPUs (AMD EPYC).", "r²SCAN single point of the perfect supercell, with a search for lower electronic states, in the DFT code (576 atoms): 20 s on one H100.", "HSE06 single point of the perfect supercell, with a search for lower electronic states, in the DFT code (576 atoms): 39 s on one H100.", "dielectric-dependent r²SCAN hybrid single point of the perfect supercell, with a search for lower electronic states, in the DFT code (576 atoms): 47 s on one H100."]}